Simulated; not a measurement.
{"title": "Diffusion of F through Au, as an interstitial", "series": ["F in elemental metals, between the sites", "Light impurities in Au, between the sites"], "method": "Plane-wave PAW DFT in VASP 6.6.1, in a neutral periodic cell of the ideal crystal, of fixed size, with no spin–orbit coupling. The supercells have no spin, though PBEsol tested the guest's main structures for a moment. The learned potentials PET-MAD-S 1.6 and PET-OMat-S 1.0 proposed structures and shaped the optimiser's steps, and give none of the values. r²SCAN relaxed them with quicker settings: a coarse 2×2×2 k-mesh, a smearing of 0.2 eV, a cutoff of 400 eV, and softer PAW datasets, some with fewer semicore shells. Those also gave the guest's force constants, by central differences with the host held still. Its final energies are single points at 500 eV, with the recommended or harder datasets, on a 5×5×5 mesh in the coarse mesh's density (Harris's energy), extrapolated from a smearing of 0.1 eV to none. For those each structure was given any symmetry that it had within 0.1 Å, and stretched to those datasets' lattice, which was relaxed at 800 eV. r²SCAN+rVV10, PBEsol and RPBE gave single points at those structures on the coarse mesh, stretched to each one's own lattice (for r²SCAN+rVV10 only to first order, by the pressure), and take r²SCAN's correction for the mesh and its force constants. Each relaxed its own gases and elements.", "search": "Between them the potentials found 7 forms and tried 40 paths. r²SCAN's runs on those that could matter numbered 7 for single points, 1 for relaxations and 3 for searches for saddles. Each new saddle that converged was followed down to its ends. Twenty random cases were searched again, harder and from another seed but with the same potentials. They gave no path that was over 0.02 eV (1%) lower. The guest may push out a host atom that stays near, but the crystal has no other defect. In a real film, grain boundaries are often much faster than the lattice.", "definitions": "A migration barrier is the highest saddle of the lowest path found on which the guest can travel without end in those directions, over its lowest form. Directions are on the conventional cell's three axes. The diffusivity is a lone interstitial's, from harmonic transition-state theory for each hop found, summed over the crystal's network of them. It counts only the guest's own vibrations, and leaves out the host's, tunnelling, recrossing, expansion, melting and changes of phase. The theory fails where a barrier is under a few kT, and an error of 0.1 eV is 0.75 decades at 400 °C. The activation energy and D₀ are those of the tangent to ln D against 1/kT. The permeability is the interstitials' steady flux times a film's thickness, with 1 bar of each named gas on one side and no guest on the other. It assumes a dilute solution, surfaces in equilibrium with the gases, and that no compound of the guest forms, so under a reactive gas it's only a coefficient, to be scaled down to the guest's real activity. A relaxation volume is the defect's swelling of the crystal at a fixed shape: the rise in the cell's pressure times its volume, over the bulk modulus for an even scaling of the perfect crystal. A free crystal's can differ much where the crystal is anisotropic or its atoms shift under pressure, and a small one even in sign. The strain energy is roughly what the even swelling would release, and hasn't been taken off.", "known_errors": "We found no sound measurement for this sort of guest and host, so these values are unchecked. In tests, a still finer mesh moved barriers by up to 0.04 eV (3%) in eight cases, harder datasets at 600 eV by up to 0.01 eV (1%) in six, and a self-consistent density by as much in five. The fine mesh's own correction can be 0.2 eV (about 10%), so the path that the coarse one chose may not be quite the lowest. The cell's size wasn't tested. Relaxation volumes come from the coarse mesh, and were up to 12% off for five interstitials, and probably about 20% for copper's vacancy, though one doubtful test gave 50%. A hop that seemed to lie well under the highest had only one single point, which can miss its top.", "host": {"name": "Au", "structure": "face-centred cubic", "space_group": "Fm-3m (225)", "r²SCAN lattice constants, Å": [4.127, 4.127, 4.127], "r²SCAN bulk modulus, under a uniform stretch with no relaxation, GPa": 154, "supercell": "108 sites, about 12 Å or more from their images"}, "traps": "In r²SCAN, a vacancy binds this guest by 1.35 eV. With vacancies in equilibrium, r²SCAN has only about 10^-9 of the guests as interstitials at 400 °C. So a measured diffusivity would be that much lower, unless the guest moves faster with vacancies, which wasn't calculated. Such traps lower the effective diffusivity, but not the steady permeation by interstitials.", "values": {"migration barrier in all three dimensions, eV": {"static": {"r²SCAN": 0.37, "r²SCAN+rVV10": 0.36, "PBEsol": 0.39, "RPBE": 0.35}, "with zero-point energies": {"r²SCAN": 0.35, "r²SCAN+rVV10": 0.35, "PBEsol": 0.38, "RPBE": 0.34}}, "agreement": "r²SCAN, r²SCAN+rVV10, PBEsol and RPBE put the lowest static barrier from 0.35 to 0.39 eV, a spread of 11% of r²SCAN's value.", "diffusivity": {"log₁₀ D, with D in m²/s": {"100 °C": {"r²SCAN": -11.5, "r²SCAN+rVV10": -11.4, "PBEsol": -11.8, "RPBE": -11.3}, "400 °C": {"r²SCAN": -9.3, "r²SCAN+rVV10": -9.3, "PBEsol": -9.5, "RPBE": -9.2}, "800 °C": {"r²SCAN": -8.3, "r²SCAN+rVV10": -8.2, "PBEsol": -8.4, "RPBE": -8.2}}, "activation energy at 400 °C, eV": {"r²SCAN": 0.36, "r²SCAN+rVV10": 0.36, "PBEsol": 0.39, "RPBE": 0.35}, "log₁₀ D₀ at 400 °C, with D₀ in m²/s": {"r²SCAN": -6.6, "r²SCAN+rVV10": -6.6, "PBEsol": -6.6, "RPBE": -6.6}}, "log₁₀ of the permeability, in atoms m⁻¹ s⁻¹": {"under F₂": {"100 °C": {"r²SCAN": 15.9, "r²SCAN+rVV10": 15.4, "PBEsol": 6.9, "RPBE": 10.8}, "400 °C": {"r²SCAN": 17.0, "r²SCAN+rVV10": 16.8, "PBEsol": 12.0, "RPBE": 14.2}, "800 °C": {"r²SCAN": 17.6, "r²SCAN+rVV10": 17.5, "PBEsol": 14.5, "RPBE": 15.8}}, "under HF and H₂": {"100 °C": {"r²SCAN": -21.5, "r²SCAN+rVV10": -22.0, "PBEsol": -30.3, "RPBE": -24.9}, "400 °C": {"r²SCAN": -3.8, "r²SCAN+rVV10": -4.1, "PBEsol": -8.7, "RPBE": -5.8}, "800 °C": {"r²SCAN": 4.4, "r²SCAN+rVV10": 4.3, "PBEsol": 1.4, "RPBE": 3.2}}}}, "the lowest form, in r²SCAN": {"form": "The guest lies 1.78 Å from the nearest site, which is one of Au.", "guest's nearest atoms' distances, Å": {"Au": [2.26, 2.26, 2.26, 2.26]}, "guest's Bader charge, e": -0.68, "guest's Bader volume, Å³": 9.4, "quanta of the guest's vibrations, meV": [34, 34, 34], "relaxation volume, Å³": 18.4, "strain energy of the fixed cell, eV": 0.09, "atoms around the guest (x y z from it, Å)": "Au 1.30 1.30 1.30; Au -1.30 -1.30 1.30; Au 1.30 -1.30 -1.30; Au -1.30 1.30 -1.30; Au 1.02 1.02 -3.08; Au -1.02 -1.02 -3.08; Au 1.02 -1.02 3.08; Au -1.02 1.02 3.08; Au -3.08 1.02 1.02; Au 3.08 -1.02 1.02; Au 1.02 -3.08 1.02; Au -1.02 3.08 1.02; Au -3.08 -1.02 -1.02; Au 3.08 1.02 -1.02; Au 1.02 3.08 -1.02; Au -1.02 -3.08 -1.02"}, "the highest saddle for travel in all three dimensions, in r²SCAN": {"on a hop in which": "the guest moves 1.78 Å", "form": "The guest lies 1.75 Å from the nearest site, which is one of Au.", "guest's nearest atoms' distances, Å": {"Au": [2.26, 2.26, 2.26, 2.67, 2.67, 2.67, 2.89]}, "guest's Bader charge, e": -0.69, "guest's Bader volume, Å³": 9.1, "quanta of the guest's vibrations across the path, meV": [38, 38], "relaxation volume, Å³": 18.1, "strain energy of the fixed cell, eV": 0.08, "atoms around the guest (x y z from it, Å)": "Au -0.57 -0.57 2.11; Au 2.11 -0.57 -0.57; Au -0.57 2.11 -0.57; Au -0.45 -0.45 -2.59; Au -2.59 -0.45 -0.45; Au -0.45 -2.59 -0.45; Au 1.67 1.67 1.67; Au 1.61 1.61 -2.44; Au -2.44 1.61 1.61; Au 1.61 -2.44 1.61"}, "path": {"about": "These hops can be repeated without end, with any steps between forms that differ by under 0.35 Å, which are taken to have no barrier and aren't listed. Energies here are r²SCAN's with the quicker settings, which can be 0.1 eV or more off, over form A, which is the lowest. A form with no energy wasn't fully relaxed in DFT, and its shape may be a learned potential's.", "forms": {"A": {"energy, eV": 0.0, "form": "The guest lies 1.78 Å from the nearest site, which is one of Au.", "guest's nearest atoms' distances, Å": {"Au": [2.26, 2.26, 2.26, 2.26]}}, "B": {"energy, eV": null, "form": "The guest lies 2.04 Å from the nearest site, which is one of Au.", "guest's nearest atoms' distances, Å": {"Au": [2.35, 2.36, 2.36, 2.37, 2.37, 2.38]}}}, "hops": [{"from": "A", "to": "B", "in which": "the guest moves 1.78 Å", "top, eV": 0.3}, {"from": "B", "to": "A", "in which": "the guest moves 1.78 Å", "top, eV": 0.3}]}, "run_times": ["a perfect crystal, relaxed in r²SCAN in VASP, 3 runs (1 atoms): 52 to 102 s each on 32 vCPUs (AMD EPYC).", "a perfect crystal, relaxed in PBEsol in VASP, 2 runs (1 atoms): 42 to 45 s each on 32 vCPUs (AMD EPYC).", "a perfect crystal, relaxed in RPBE in VASP, 2 runs (1 atoms): 50 to 63 s each on 32 vCPUs (AMD EPYC).", "a perfect crystal, relaxed in r²SCAN+rVV10 in VASP, 2 runs (1 atoms): 89 to 118 s each on 32 vCPUs (AMD EPYC).", "a reference gas, relaxed in r²SCAN in VASP, with its vibrations, 3 runs (2 atoms): 197 to 355 s each on 16 vCPUs (AMD EPYC, Intel Xeon).", "a reference gas, relaxed in PBEsol in VASP, with its vibrations, 3 runs (2 atoms): 142 to 195 s each on 16 vCPUs (AMD EPYC, Intel Xeon).", "a reference gas, relaxed in RPBE in VASP, with its vibrations, 3 runs (2 atoms): 90 to 153 s each on 16 vCPUs (AMD EPYC).", "a reference gas, relaxed in r²SCAN+rVV10 in VASP, with its vibrations, 3 runs (2 atoms): 550 to 829 s each on 16 vCPUs (AMD EPYC).", "single points in r²SCAN and r²SCAN+rVV10 in VASP, with Bader charges by critic2, and r²SCAN's levels on the fine mesh, 3 runs (108 to 109 atoms): 2,187 to 2,389 s each on 32 vCPUs (AMD EPYC, Intel Xeon).", "a PBEsol single point in VASP, on the coarse mesh, 3 runs (108 to 109 atoms): 566 to 735 s each on 16 vCPUs (AMD EPYC, Intel Xeon).", "a RPBE single point in VASP, on the coarse mesh, 3 runs (108 to 109 atoms): 1,063 to 1,165 s each on 16 vCPUs (AMD EPYC).", "a search for forms and paths with the learned potential PET-MAD-S 1.6, which only proposes structures (109 atoms): 296 s on 8 vCPUs (AMD EPYC).", "a search for forms and paths with the learned potential PET-OMat-S 1.0, which only proposes structures (109 atoms): 334 s on 8 vCPUs (AMD EPYC).", "the choice of the next runs, with any further paths from the learned potential PET-MAD-S 1.6, 5 runs: 2 to 3 s each on 4 vCPUs (AMD EPYC, Intel Xeon).", "a r²SCAN single point in VASP, to screen a proposed structure, 7 runs (109 atoms): 679 to 1,775 s each on 16 vCPUs (AMD EPYC, Intel Xeon).", "a r²SCAN relaxation in VASP, with the guest's force constants (109 atoms): 2,453 s on 32 vCPUs (AMD EPYC).", "a r²SCAN search for a saddle in VASP, with the guest's force constants and a descent to its ends, 3 runs (109 atoms): 2,942 to 6,359 s each on 32 vCPUs (AMD EPYC, Intel Xeon).", "PBEsol single points in VASP, with and without spin, 2 runs (109 atoms): 2,152 to 2,630 s each on 16 vCPUs (AMD EPYC, Intel Xeon)."]}